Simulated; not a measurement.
{"series": "Thermal ALD on Rh(211) from Rh(acac)(cod)", "what_changes": "the co-reactant", "about": "These values are gathered from the members' own records, and the series may have further members that aren't given here. A pair of members is compared in the methods that have both. The methods disagree on it if two put it in opposite orders, each by more than any stated margin, and it's otherwise too close to tell if one is within that margin. Signs are counted likewise. A percentage is null where the mean size is within the margin. Agreement between methods doesn't show that they're right.", "quantities": [{"quantity": "the lowest temperature at which the film grows, limited or not, in K", "methods_and_checks": ["Our own mean-field simulations of thermal ALD on one face of the film, every 25 °C from 50 to 650 °C, with rate constants from plane-wave DFT: rev-vdW-DF2's structures and vibrations, and each functional's single points. Doses are 10 Pa of the precursor for 2 s and 100 Pa of each co-reactant for 10 s. optB88-vdW is close kin to rev-vdW-DF2, and RPBE has no dispersion, which can give a molecule a false barrier to landing. The model has only the film's own surface and buries free carbon only where a quantity says so, so it can miss the decomposition that ends a real window. It assumes that by-products never return, so that an uphill cycle can run, that a dose of Si or B limits itself, and that just one layer of a compound film can react in a cycle, and mixes freely. It also assumes that H and a co-reactant's own species don't crowd the precursor's, though in DFT's layers they do. Many windows rest on that, so a note gives rev-vdW-DF2's value with shared crowding where it differs. Each cycle has its own list of steps, whose choice can change a carbon-bearing precursor's growth hundreds of times, and decide whether there is any. A full layer can jam, since a step's products need their whole size in it, which can give a false lack of growth. Growth can be very sensitive to those sizes: making one residue 7% smaller cut one cycle's a hundredfold, and giving fragments that differ only in H their own sizes, in place of one, moved some onsets by over 200 K, in several functionals alike. Growth counts as the film's where it's near its composition, the precursor doesn't go on depositing with its residues, and no one foreign solid stays favoured, with over one atom a nm² of its foreign elements on the face, through all the doses (in unlimited growth, the precursor's) of the last cycle, or of most of the last ones where they swing. One usually is after some dose, so a real film may be impure. Growth doesn't count as self-limited where a longer dose of the precursor, or of a co-reactant with Al or Zn, was found to raise the deposit steeply, to several layers. All four functionals put every checked deposition from a halide, a carbonyl or RuO4 too far uphill, by about half of its enthalpy's mean size, so a lack of growth, or etching, may be false even where they agree. This model missed our pass mark against published processes (70% of each outcome right, and temperatures within 50 K, better than guessing their median and 75% in order). So did an earlier version, whose cases guided its changes. It ran at its own doses, on flat faces, and is fitted to no case, but wasn't built blind to any. Growth counted, self-limited or not, at any temperature that the paper tried, unless one foreign solid stayed favoured. The figures are rev-vdW-DF2's. Its new cases are too few for a pass. Of 6 processes that grew the metal, it grew it in 3, but all of those are just old cases with one more dose. In 6 that grew an oxide or a nitride, it grew no metal, but nothing else either. For 7 precursors, its temperatures of decomposition were a mean 219 K from the published ones (42% of the absolute temperature; +162 K with its sign), or 120 K (23%; +40 K) if their carbon can become graphite, against 85 K for guessing their median. Many of the published ones are only upper bounds, and one is disputed. On the old cases, which are no test of the changes, it grew the metal in 19 of the 24 that did (RPBE in 4, and rev-vdW-DF2 in 2 if every adsorbate crowds every other), and wrongly in 3 of the 11 that didn't. It was off by 78 K (16%; +58 K) in 18 lowest reported temperatures of growth, against 47 K for guessing, and by 267 K (50%; +255 K) in 8 of decomposition, or 126 K (24%; +37 K) with graphite, against 86 K. Temperatures outside 50 to 650 °C count as those ends, and without graphite 9 of the 15 precursors didn't decompose below 650 °C. Most of the processes that grew the metal burn the ligands of Ru, Rh or Ir, and none confirms the model's growth from a chloride, or of a silicide or an aluminide. The model also missed our pass mark on published processes for Co, Cu, Ni, Pt, W and four nitrides, with no silicide or aluminide among them. They were listed beforehand, but the model was then changed after runs on closely related cycles, and a few weren't calculated. In rev-vdW-DF2 it grew the metal in 13 of 15 that did (7 if every adsorbate crowds every other, and 4 in RPBE), though two of those were only a Cu precursor's own decomposition. The count stayed at 13 until more of nitrogen's steps were added, which made it 14, but that came after these results had been seen, so the gain is no test. It grew the metal in just 2 of 12 more that had been set aside as poorer tests. It grew a conducting nitride in 2 of 10 that did, and only from 450 °C. Of 28 that gave an oxide, another nitride or nothing, it wrongly grew the conductor in 11 (4 with that crowding), and nothing in 14. With O₂ or O₃ as the only co-reactant, all 12 processes of Co, Cu, Ni and W really gave oxides, but it gave the metal in 7. It was off by a mean 122 K (23% of the absolute temperature; +89 K with its sign) in 11 lowest reported temperatures of growth, most of all on the nitrides, against 79 K for guessing their median. In 11 temperatures of decomposition, many only bounds and none on Cu or Ni, it was off by 264 K (51%; +264 K), or 135 K (26%; +84 K) with graphite, against 66 K. Those figures count as 650 °C the 2 that didn't grow below that, and the 7 that didn't decompose (1 with graphite)."], "members": [{"member": "Al(CH3)3", "note": "None up to 923 K in rev-vdW-DF2, r²SCAN+rVV10, optB88-vdW and RPBE. In the model all sites are alike, and each fragment and top has the best place that was found, so on this face every site can act as the step's edge, and the terraces have no paths of their own. As the precursor lands, a ligand already lets go of much of its hold on the metal, so its binding includes that, and its first barriers aren't those of the whole molecule. Whether a search finds such a form is partly chance, and can make similar precursors' binding differ by over 2 eV. The precursor's carbon has no sink in the model's main runs, so any that stays shuts the face, and limits the growth by assumption. A lack of deposition by the precursor alone, or a window's upper end, is therefore no sign that it's stable. In the other limit, if its carbon can also become graphite with no barrier, which may be too easy, the precursor alone first goes on depositing at 275 °C in rev-vdW-DF2. Only bare C atoms and chains become graphite, so any other fragments can jam the face, and delay that by over 100 K."}, {"member": "B2H6", "note": "None up to 923 K in rev-vdW-DF2, r²SCAN+rVV10, optB88-vdW and RPBE. In the model all sites are alike, and each fragment and top has the best place that was found, so on this face every site can act as the step's edge, and the terraces have no paths of their own. As the precursor lands, a ligand already lets go of much of its hold on the metal, so its binding includes that, and its first barriers aren't those of the whole molecule. Whether a search finds such a form is partly chance, and can make similar precursors' binding differ by over 2 eV. The precursor's carbon has no sink in the model's main runs, so any that stays shuts the face, and limits the growth by assumption. A lack of deposition by the precursor alone, or a window's upper end, is therefore no sign that it's stable. In the other limit, if its carbon can also become graphite with no barrier, which may be too easy, the precursor alone first goes on depositing at 275 °C in rev-vdW-DF2. Only bare C atoms and chains become graphite, so any other fragments can jam the face, and delay that by over 100 K. Near or below the simulated amounts of B* and C*, DFT's layers rebuild the face or react, so their saturation is unsure, and a real face may go on reacting."}, {"member": "CH3OH", "note": "None up to 923 K in rev-vdW-DF2, r²SCAN+rVV10, optB88-vdW and RPBE. In the model all sites are alike, and each fragment and top has the best place that was found, so on this face every site can act as the step's edge, and the terraces have no paths of their own. As the precursor lands, a ligand already lets go of much of its hold on the metal, so its binding includes that, and its first barriers aren't those of the whole molecule. Whether a search finds such a form is partly chance, and can make similar precursors' binding differ by over 2 eV. The precursor's carbon has no sink in the model's main runs, so any that stays shuts the face, and limits the growth by assumption. A lack of deposition by the precursor alone, or a window's upper end, is therefore no sign that it's stable. In the other limit, if its carbon can also become graphite with no barrier, which may be too easy, the precursor alone first goes on depositing at 275 °C in rev-vdW-DF2. Only bare C atoms and chains become graphite, so any other fragments can jam the face, and delay that by over 100 K. Near or below the simulated amounts of C*, DFT's layers rebuild the face or react, so their saturation is unsure, and a real face may go on reacting."}, {"member": "H2", "note": "None up to 923 K in RPBE. With shared crowding, none. At 350 °C rev-vdW-DF2 favours solid C after Rh(acac)(cod), by 0.81 eV an atom. The model keeps such atoms on top, for another dose to remove, so a real film may be less pure, or that solid. In the model all sites are alike, and each fragment and top has the best place that was found, so on this face every site can act as the step's edge, and the terraces have no paths of their own. As the precursor lands, a ligand already lets go of much of its hold on the metal, so its binding includes that, and its first barriers aren't those of the whole molecule. Whether a search finds such a form is partly chance, and can make similar precursors' binding differ by over 2 eV. The precursor's carbon has no sink in the model's main runs, so any that stays shuts the face, and limits the growth by assumption. A lack of deposition by the precursor alone, or a window's upper end, is therefore no sign that it's stable. In the other limit, if its carbon can also become graphite with no barrier, which may be too easy, the precursor alone first goes on depositing at 275 °C in rev-vdW-DF2. Only bare C atoms and chains become graphite, so any other fragments can jam the face, and delay that by over 100 K.", "rev-vdW-DF2": 573.0, "r²SCAN+rVV10": 573.0, "optB88-vdW": 548.0}, {"member": "H2O", "note": "With shared crowding, 773 K. At 325 °C rev-vdW-DF2 favours solid C after Rh(acac)(cod), by 0.91 eV an atom. The model keeps such atoms on top, for another dose to remove, so a real film may be less pure, or that solid. In the model all sites are alike, and each fragment and top has the best place that was found, so on this face every site can act as the step's edge, and the terraces have no paths of their own. As the precursor lands, a ligand already lets go of much of its hold on the metal, so its binding includes that, and its first barriers aren't those of the whole molecule. Whether a search finds such a form is partly chance, and can make similar precursors' binding differ by over 2 eV. The precursor's carbon has no sink in the model's main runs, so any that stays shuts the face, and limits the growth by assumption. A lack of deposition by the precursor alone, or a window's upper end, is therefore no sign that it's stable. In the other limit, if its carbon can also become graphite with no barrier, which may be too easy, the precursor alone first goes on depositing at 275 °C in rev-vdW-DF2. Only bare C atoms and chains become graphite, so any other fragments can jam the face, and delay that by over 100 K. At 275 °C in r²SCAN+rVV10 the cycles don't settle, but swing, and their mean is given. Such swings need the model's uniform layer, and may not be real.", "rev-vdW-DF2": 498.0, "r²SCAN+rVV10": 523.0, "optB88-vdW": 498.0, "RPBE": 548.0}, {"member": "HCOOH", "note": "With shared crowding, 598 K. The cycles already deposit from 548 K in rev-vdW-DF2 (solid C), 573 K in r²SCAN+rVV10 (solid C) and 573 K in optB88-vdW (solid C), and only the favouring of that solid keeps this from counting. How much of it would form wasn't calculated. At 375 °C rev-vdW-DF2 favours solid C after Rh(acac)(cod), by 0.79 eV an atom. The model keeps such atoms on top, for another dose to remove, so a real film may be less pure, or that solid. In the model all sites are alike, and each fragment and top has the best place that was found, so on this face every site can act as the step's edge, and the terraces have no paths of their own. As the precursor lands, a ligand already lets go of much of its hold on the metal, so its binding includes that, and its first barriers aren't those of the whole molecule. Whether a search finds such a form is partly chance, and can make similar precursors' binding differ by over 2 eV. The precursor's carbon has no sink in the model's main runs, so any that stays shuts the face, and limits the growth by assumption. A lack of deposition by the precursor alone, or a window's upper end, is therefore no sign that it's stable. In the other limit, if its carbon can also become graphite with no barrier, which may be too easy, the precursor alone first goes on depositing at 275 °C in rev-vdW-DF2. Only bare C atoms and chains become graphite, so any other fragments can jam the face, and delay that by over 100 K.", "rev-vdW-DF2": 623.0, "r²SCAN+rVV10": 673.0, "optB88-vdW": 648.0, "RPBE": 548.0}, {"member": "N2H4", "note": "None up to 923 K in RPBE. With shared crowding, 673 K. The cycles already deposit from 573 K in rev-vdW-DF2 (solid C) and 598 K in optB88-vdW (solid C), and only the favouring of that solid keeps this from counting. How much of it would form wasn't calculated. At 375 °C rev-vdW-DF2 favours solid C after Rh(acac)(cod), by 0.79 eV an atom. The model keeps such atoms on top, for another dose to remove, so a real film may be less pure, or that solid. In the model all sites are alike, and each fragment and top has the best place that was found, so on this face every site can act as the step's edge, and the terraces have no paths of their own. As the precursor lands, a ligand already lets go of much of its hold on the metal, so its binding includes that, and its first barriers aren't those of the whole molecule. Whether a search finds such a form is partly chance, and can make similar precursors' binding differ by over 2 eV. The precursor's carbon has no sink in the model's main runs, so any that stays shuts the face, and limits the growth by assumption. A lack of deposition by the precursor alone, or a window's upper end, is therefore no sign that it's stable. In the other limit, if its carbon can also become graphite with no barrier, which may be too easy, the precursor alone first goes on depositing at 275 °C in rev-vdW-DF2. Only bare C atoms and chains become graphite, so any other fragments can jam the face, and delay that by over 100 K.", "rev-vdW-DF2": 623.0, "r²SCAN+rVV10": 598.0, "optB88-vdW": 623.0}, {"member": "NH3", "note": "None up to 923 K in RPBE. With shared crowding, 773 K. The cycles already deposit from 598 K in rev-vdW-DF2 (solid C), 648 K in r²SCAN+rVV10 (solid C) and 598 K in optB88-vdW (solid C), and only the favouring of that solid keeps this from counting. How much of it would form wasn't calculated. At 375 °C rev-vdW-DF2 favours solid C after Rh(acac)(cod), by 0.79 eV an atom. The model keeps such atoms on top, for another dose to remove, so a real film may be less pure, or that solid. In the model all sites are alike, and each fragment and top has the best place that was found, so on this face every site can act as the step's edge, and the terraces have no paths of their own. As the precursor lands, a ligand already lets go of much of its hold on the metal, so its binding includes that, and its first barriers aren't those of the whole molecule. Whether a search finds such a form is partly chance, and can make similar precursors' binding differ by over 2 eV. The precursor's carbon has no sink in the model's main runs, so any that stays shuts the face, and limits the growth by assumption. A lack of deposition by the precursor alone, or a window's upper end, is therefore no sign that it's stable. In the other limit, if its carbon can also become graphite with no barrier, which may be too easy, the precursor alone first goes on depositing at 275 °C in rev-vdW-DF2. Only bare C atoms and chains become graphite, so any other fragments can jam the face, and delay that by over 100 K. At 300 °C in rev-vdW-DF2; 325 to 350 °C in r²SCAN+rVV10; 300 to 325 °C in optB88-vdW the cycles don't settle, but swing, and their mean is given. Such swings need the model's uniform layer, and may not be real.", "rev-vdW-DF2": 623.0, "r²SCAN+rVV10": 673.0, "optB88-vdW": 648.0}, {"member": "O2", "note": "With shared crowding, 673 K. The cycles already deposit from 473 K in optB88-vdW (solid RhO2), and only the favouring of that solid keeps this from counting. How much of it would form wasn't calculated. At 300 °C rev-vdW-DF2 favours solid C after Rh(acac)(cod), by 1.04 eV an atom; and RhO2 after O2, by 0.44 eV an atom. The model keeps such atoms on top, for another dose to remove, so a real film may be less pure, or that solid. In the model all sites are alike, and each fragment and top has the best place that was found, so on this face every site can act as the step's edge, and the terraces have no paths of their own. As the precursor lands, a ligand already lets go of much of its hold on the metal, so its binding includes that, and its first barriers aren't those of the whole molecule. Whether a search finds such a form is partly chance, and can make similar precursors' binding differ by over 2 eV. The precursor's carbon has no sink in the model's main runs, so any that stays shuts the face, and limits the growth by assumption. A lack of deposition by the precursor alone, or a window's upper end, is therefore no sign that it's stable. In the other limit, if its carbon can also become graphite with no barrier, which may be too easy, the precursor alone first goes on depositing at 275 °C in rev-vdW-DF2. Only bare C atoms and chains become graphite, so any other fragments can jam the face, and delay that by over 100 K. RhO2 leaves as fast as its vapour pressure in the model allows at 350 to 425 °C in RPBE. That rate is an upper bound, and the pressure can be several powers of ten off, so any etching, onset or end of growth there is unsure. Up to 400 °C the film is etched as RhO2 in only some functionals (400 °C in RPBE), so that may be their error. At 400 °C that gas's vapour pressure is about 1e-16 Pa in rev-vdW-DF2, 1e-21 Pa in r²SCAN+rVV10, 1e-17 Pa in optB88-vdW and 1e-4 Pa in RPBE. In rev-vdW-DF2 at 75 to 100, 150 and 325 to 650 °C the cycles leave over 1.5 units of adsorbed oxide on each nm². It's crowded by its footprint, a rough rule on which the growth can depend strongly. Near or below the simulated amounts of O*, DFT's layers rebuild the face or react, so their saturation is unsure, and a real face may go on reacting.", "rev-vdW-DF2": 423.0, "r²SCAN+rVV10": 448.0, "optB88-vdW": 498.0, "RPBE": 548.0}, {"member": "O2 and then H2", "note": "None up to 923 K in RPBE. With shared crowding, 448 K. At 275 °C rev-vdW-DF2 favours solid C after Rh(acac)(cod), by 0.93 eV an atom; and RhO2 after O2, by 0.46 eV an atom. The model keeps such atoms on top, for another dose to remove, so a real film may be less pure, or that solid. In the model all sites are alike, and each fragment and top has the best place that was found, so on this face every site can act as the step's edge, and the terraces have no paths of their own. As the precursor lands, a ligand already lets go of much of its hold on the metal, so its binding includes that, and its first barriers aren't those of the whole molecule. Whether a search finds such a form is partly chance, and can make similar precursors' binding differ by over 2 eV. The precursor's carbon has no sink in the model's main runs, so any that stays shuts the face, and limits the growth by assumption. A lack of deposition by the precursor alone, or a window's upper end, is therefore no sign that it's stable. In the other limit, if its carbon can also become graphite with no barrier, which may be too easy, the precursor alone first goes on depositing at 275 °C in rev-vdW-DF2. Only bare C atoms and chains become graphite, so any other fragments can jam the face, and delay that by over 100 K. RhO2 leaves as fast as its vapour pressure in the model allows at 350 to 425 °C in RPBE. That rate is an upper bound, and the pressure can be several powers of ten off, so any etching, onset or end of growth there is unsure. At 50 °C in RPBE the cycles don't settle, but swing, and their mean is given. Such swings need the model's uniform layer, and may not be real. Up to 400 °C the film is etched as RhO2 in only some functionals (375 to 400 °C in RPBE), so that may be their error. At 375 °C that gas's vapour pressure is about 1e-17 Pa in rev-vdW-DF2, 1e-23 Pa in r²SCAN+rVV10, 1e-18 Pa in optB88-vdW and 1e-5 Pa in RPBE. Near or below the simulated amounts of O*, DFT's layers rebuild the face or react, so their saturation is unsure, and a real face may go on reacting.", "rev-vdW-DF2": 423.0, "r²SCAN+rVV10": 448.0, "optB88-vdW": 423.0}, {"member": "O3", "note": "With shared crowding, 698 K. The cycles already deposit from 448 K in RPBE (solid RhO2), and only the favouring of that solid keeps this from counting. How much of it would form wasn't calculated. At 275 °C rev-vdW-DF2 favours solid C after Rh(acac)(cod), by 0.95 eV an atom; and RhO2 after O3, by 1.03 eV an atom. The model keeps such atoms on top, for another dose to remove, so a real film may be less pure, or that solid. In the model all sites are alike, and each fragment and top has the best place that was found, so on this face every site can act as the step's edge, and the terraces have no paths of their own. As the precursor lands, a ligand already lets go of much of its hold on the metal, so its binding includes that, and its first barriers aren't those of the whole molecule. Whether a search finds such a form is partly chance, and can make similar precursors' binding differ by over 2 eV. The precursor's carbon has no sink in the model's main runs, so any that stays shuts the face, and limits the growth by assumption. A lack of deposition by the precursor alone, or a window's upper end, is therefore no sign that it's stable. In the other limit, if its carbon can also become graphite with no barrier, which may be too easy, the precursor alone first goes on depositing at 275 °C in rev-vdW-DF2. Only bare C atoms and chains become graphite, so any other fragments can jam the face, and delay that by over 100 K. RhO2 leaves as fast as its vapour pressure in the model allows at 375 to 650 °C in RPBE. That rate is an upper bound, and the pressure can be several powers of ten off, so any etching, onset or end of growth there is unsure. At 175 °C in r²SCAN+rVV10 the cycles don't settle, but swing, and their mean is given. Such swings need the model's uniform layer, and may not be real. Up to 400 °C the film is etched as RhO2 in only some functionals (400 °C in RPBE), so that may be their error. At 400 °C that gas's vapour pressure is about 1e-16 Pa in rev-vdW-DF2, 1e-21 Pa in r²SCAN+rVV10, 1e-17 Pa in optB88-vdW and 1e-4 Pa in RPBE. In rev-vdW-DF2 at 50 to 225 and 325 to 650 °C the cycles leave over 1.5 units of adsorbed oxide on each nm². It's crowded by its footprint, a rough rule on which the growth can depend strongly. Near or below the simulated amounts of O*, DFT's layers rebuild the face or react, so their saturation is unsure, and a real face may go on reacting.", "rev-vdW-DF2": 423.0, "r²SCAN+rVV10": 448.0, "optB88-vdW": 423.0, "RPBE": 523.0}, {"member": "O3 and then H2", "note": "None up to 923 K in RPBE. With shared crowding, 473 K. At 275 °C rev-vdW-DF2 favours solid C after Rh(acac)(cod), by 0.93 eV an atom; and RhO2 after O3, by 1.03 eV an atom. The model keeps such atoms on top, for another dose to remove, so a real film may be less pure, or that solid. In the model all sites are alike, and each fragment and top has the best place that was found, so on this face every site can act as the step's edge, and the terraces have no paths of their own. As the precursor lands, a ligand already lets go of much of its hold on the metal, so its binding includes that, and its first barriers aren't those of the whole molecule. Whether a search finds such a form is partly chance, and can make similar precursors' binding differ by over 2 eV. The precursor's carbon has no sink in the model's main runs, so any that stays shuts the face, and limits the growth by assumption. A lack of deposition by the precursor alone, or a window's upper end, is therefore no sign that it's stable. In the other limit, if its carbon can also become graphite with no barrier, which may be too easy, the precursor alone first goes on depositing at 275 °C in rev-vdW-DF2. Only bare C atoms and chains become graphite, so any other fragments can jam the face, and delay that by over 100 K. RhO2 leaves as fast as its vapour pressure in the model allows at 375 to 650 °C in RPBE. That rate is an upper bound, and the pressure can be several powers of ten off, so any etching, onset or end of growth there is unsure. Up to 400 °C the film is etched as RhO2 in only some functionals (375 to 400 °C in RPBE), so that may be their error. At 375 °C that gas's vapour pressure is about 1e-17 Pa in rev-vdW-DF2, 1e-23 Pa in r²SCAN+rVV10, 1e-18 Pa in optB88-vdW and 1e-5 Pa in RPBE. Near or below the simulated amounts of O*, DFT's layers rebuild the face or react, so their saturation is unsure, and a real face may go on reacting.", "rev-vdW-DF2": 423.0, "r²SCAN+rVV10": 448.0, "optB88-vdW": 423.0}, {"member": "Si2H6", "note": "None up to 923 K in rev-vdW-DF2, r²SCAN+rVV10, optB88-vdW and RPBE. In the model all sites are alike, and each fragment and top has the best place that was found, so on this face every site can act as the step's edge, and the terraces have no paths of their own. As the precursor lands, a ligand already lets go of much of its hold on the metal, so its binding includes that, and its first barriers aren't those of the whole molecule. Whether a search finds such a form is partly chance, and can make similar precursors' binding differ by over 2 eV. The precursor's carbon has no sink in the model's main runs, so any that stays shuts the face, and limits the growth by assumption. A lack of deposition by the precursor alone, or a window's upper end, is therefore no sign that it's stable. In the other limit, if its carbon can also become graphite with no barrier, which may be too easy, the precursor alone first goes on depositing at 275 °C in rev-vdW-DF2. Only bare C atoms and chains become graphite, so any other fragments can jam the face, and delay that by over 100 K. Near or below the simulated amounts of C* and Si*, DFT's layers rebuild the face or react, so their saturation is unsure, and a real face may go on reacting."}, {"member": "SiH4", "note": "None up to 923 K in rev-vdW-DF2, r²SCAN+rVV10, optB88-vdW and RPBE. In the model all sites are alike, and each fragment and top has the best place that was found, so on this face every site can act as the step's edge, and the terraces have no paths of their own. As the precursor lands, a ligand already lets go of much of its hold on the metal, so its binding includes that, and its first barriers aren't those of the whole molecule. Whether a search finds such a form is partly chance, and can make similar precursors' binding differ by over 2 eV. The precursor's carbon has no sink in the model's main runs, so any that stays shuts the face, and limits the growth by assumption. A lack of deposition by the precursor alone, or a window's upper end, is therefore no sign that it's stable. In the other limit, if its carbon can also become graphite with no barrier, which may be too easy, the precursor alone first goes on depositing at 275 °C in rev-vdW-DF2. Only bare C atoms and chains become graphite, so any other fragments can jam the face, and delay that by over 100 K. Near or below the simulated amounts of C* and Si*, DFT's layers rebuild the face or react, so their saturation is unsure, and a real face may go on reacting."}], "agreement": {"margin": 25.0, "all methods but RPBE": {"on_each_member's_sign": {"agree": 9, "disagree": 0}, "on_each_pair's_order": {"agree": 25, "disagree": 0, "too_close_to_tell": 11}}, "all methods": {"on_each_member's_sign": {"agree": 9, "disagree": 0}, "on_each_pair's_order": {"agree": 21, "disagree": 0, "too_close_to_tell": 15}}, "r²SCAN+rVV10 against rev-vdW-DF2": {"on_each_member's_sign": {"agree": 9, "disagree": 0}, "on_each_pair's_order": {"agree": 26, "disagree": 0, "too_close_to_tell": 10}, "mean_difference": 22.2, "mean_absolute_difference_as_percent_of_the_mean_size": 5.4, "mean_absolute_difference_in_changes_between_members_as_percent_of_their_mean_size": 23.1}, "optB88-vdW against rev-vdW-DF2": {"on_each_member's_sign": {"agree": 9, "disagree": 0}, "on_each_pair's_order": {"agree": 26, "disagree": 0, "too_close_to_tell": 10}, "mean_difference": 11.1, "mean_absolute_difference_as_percent_of_the_mean_size": 3.2, "mean_absolute_difference_in_changes_between_members_as_percent_of_their_mean_size": 26.9}, "RPBE against rev-vdW-DF2": {"on_each_member's_sign": {"agree": 4, "disagree": 0}, "on_each_pair's_order": {"agree": 0, "disagree": 0, "too_close_to_tell": 6}, "mean_difference": 50.0, "mean_absolute_difference_as_percent_of_the_mean_size": 17.8, "mean_absolute_difference_in_changes_between_members_as_percent_of_their_mean_size": 96.3}}}, {"quantity": "the width of the film's window of self-limited growth up to 400 °C, in K (25 for each temperature in it)", "methods_and_checks": ["Our own mean-field simulations of thermal ALD on one face of the film, every 25 °C from 50 to 650 °C, with rate constants from plane-wave DFT: rev-vdW-DF2's structures and vibrations, and each functional's single points. Doses are 10 Pa of the precursor for 2 s and 100 Pa of each co-reactant for 10 s. optB88-vdW is close kin to rev-vdW-DF2, and RPBE has no dispersion, which can give a molecule a false barrier to landing. The model has only the film's own surface and buries free carbon only where a quantity says so, so it can miss the decomposition that ends a real window. It assumes that by-products never return, so that an uphill cycle can run, that a dose of Si or B limits itself, and that just one layer of a compound film can react in a cycle, and mixes freely. It also assumes that H and a co-reactant's own species don't crowd the precursor's, though in DFT's layers they do. Many windows rest on that, so a note gives rev-vdW-DF2's value with shared crowding where it differs. Each cycle has its own list of steps, whose choice can change a carbon-bearing precursor's growth hundreds of times, and decide whether there is any. A full layer can jam, since a step's products need their whole size in it, which can give a false lack of growth. Growth can be very sensitive to those sizes: making one residue 7% smaller cut one cycle's a hundredfold, and giving fragments that differ only in H their own sizes, in place of one, moved some onsets by over 200 K, in several functionals alike. Growth counts as the film's where it's near its composition, the precursor doesn't go on depositing with its residues, and no one foreign solid stays favoured, with over one atom a nm² of its foreign elements on the face, through all the doses (in unlimited growth, the precursor's) of the last cycle, or of most of the last ones where they swing. One usually is after some dose, so a real film may be impure. Growth doesn't count as self-limited where a longer dose of the precursor, or of a co-reactant with Al or Zn, was found to raise the deposit steeply, to several layers. All four functionals put every checked deposition from a halide, a carbonyl or RuO4 too far uphill, by about half of its enthalpy's mean size, so a lack of growth, or etching, may be false even where they agree. This model missed our pass mark against published processes (70% of each outcome right, and temperatures within 50 K, better than guessing their median and 75% in order). So did an earlier version, whose cases guided its changes. It ran at its own doses, on flat faces, and is fitted to no case, but wasn't built blind to any. Growth counted, self-limited or not, at any temperature that the paper tried, unless one foreign solid stayed favoured. The figures are rev-vdW-DF2's. Its new cases are too few for a pass. Of 6 processes that grew the metal, it grew it in 3, but all of those are just old cases with one more dose. In 6 that grew an oxide or a nitride, it grew no metal, but nothing else either. For 7 precursors, its temperatures of decomposition were a mean 219 K from the published ones (42% of the absolute temperature; +162 K with its sign), or 120 K (23%; +40 K) if their carbon can become graphite, against 85 K for guessing their median. Many of the published ones are only upper bounds, and one is disputed. On the old cases, which are no test of the changes, it grew the metal in 19 of the 24 that did (RPBE in 4, and rev-vdW-DF2 in 2 if every adsorbate crowds every other), and wrongly in 3 of the 11 that didn't. It was off by 78 K (16%; +58 K) in 18 lowest reported temperatures of growth, against 47 K for guessing, and by 267 K (50%; +255 K) in 8 of decomposition, or 126 K (24%; +37 K) with graphite, against 86 K. Temperatures outside 50 to 650 °C count as those ends, and without graphite 9 of the 15 precursors didn't decompose below 650 °C. Most of the processes that grew the metal burn the ligands of Ru, Rh or Ir, and none confirms the model's growth from a chloride, or of a silicide or an aluminide. The model also missed our pass mark on published processes for Co, Cu, Ni, Pt, W and four nitrides, with no silicide or aluminide among them. They were listed beforehand, but the model was then changed after runs on closely related cycles, and a few weren't calculated. In rev-vdW-DF2 it grew the metal in 13 of 15 that did (7 if every adsorbate crowds every other, and 4 in RPBE), though two of those were only a Cu precursor's own decomposition. The count stayed at 13 until more of nitrogen's steps were added, which made it 14, but that came after these results had been seen, so the gain is no test. It grew the metal in just 2 of 12 more that had been set aside as poorer tests. It grew a conducting nitride in 2 of 10 that did, and only from 450 °C. Of 28 that gave an oxide, another nitride or nothing, it wrongly grew the conductor in 11 (4 with that crowding), and nothing in 14. With O₂ or O₃ as the only co-reactant, all 12 processes of Co, Cu, Ni and W really gave oxides, but it gave the metal in 7. It was off by a mean 122 K (23% of the absolute temperature; +89 K with its sign) in 11 lowest reported temperatures of growth, most of all on the nitrides, against 79 K for guessing their median. In 11 temperatures of decomposition, many only bounds and none on Cu or Ni, it was off by 264 K (51%; +264 K), or 135 K (26%; +84 K) with graphite, against 66 K. Those figures count as 650 °C the 2 that didn't grow below that, and the 7 that didn't decompose (1 with graphite)."], "members": [{"member": "Al(CH3)3", "note": "In the model all sites are alike, and each fragment and top has the best place that was found, so on this face every site can act as the step's edge, and the terraces have no paths of their own. As the precursor lands, a ligand already lets go of much of its hold on the metal, so its binding includes that, and its first barriers aren't those of the whole molecule. Whether a search finds such a form is partly chance, and can make similar precursors' binding differ by over 2 eV. The precursor's carbon has no sink in the model's main runs, so any that stays shuts the face, and limits the growth by assumption. A lack of deposition by the precursor alone, or a window's upper end, is therefore no sign that it's stable. In the other limit, if its carbon can also become graphite with no barrier, which may be too easy, the precursor alone first goes on depositing at 275 °C in rev-vdW-DF2. Only bare C atoms and chains become graphite, so any other fragments can jam the face, and delay that by over 100 K.", "rev-vdW-DF2": 0.0, "r²SCAN+rVV10": 0.0, "optB88-vdW": 0.0, "RPBE": 0.0}, {"member": "B2H6", "note": "In the model all sites are alike, and each fragment and top has the best place that was found, so on this face every site can act as the step's edge, and the terraces have no paths of their own. As the precursor lands, a ligand already lets go of much of its hold on the metal, so its binding includes that, and its first barriers aren't those of the whole molecule. Whether a search finds such a form is partly chance, and can make similar precursors' binding differ by over 2 eV. The precursor's carbon has no sink in the model's main runs, so any that stays shuts the face, and limits the growth by assumption. A lack of deposition by the precursor alone, or a window's upper end, is therefore no sign that it's stable. In the other limit, if its carbon can also become graphite with no barrier, which may be too easy, the precursor alone first goes on depositing at 275 °C in rev-vdW-DF2. Only bare C atoms and chains become graphite, so any other fragments can jam the face, and delay that by over 100 K. Near or below the simulated amounts of B* and C*, DFT's layers rebuild the face or react, so their saturation is unsure, and a real face may go on reacting.", "rev-vdW-DF2": 0.0, "r²SCAN+rVV10": 0.0, "optB88-vdW": 0.0, "RPBE": 0.0}, {"member": "CH3OH", "note": "In the model all sites are alike, and each fragment and top has the best place that was found, so on this face every site can act as the step's edge, and the terraces have no paths of their own. As the precursor lands, a ligand already lets go of much of its hold on the metal, so its binding includes that, and its first barriers aren't those of the whole molecule. Whether a search finds such a form is partly chance, and can make similar precursors' binding differ by over 2 eV. The precursor's carbon has no sink in the model's main runs, so any that stays shuts the face, and limits the growth by assumption. A lack of deposition by the precursor alone, or a window's upper end, is therefore no sign that it's stable. In the other limit, if its carbon can also become graphite with no barrier, which may be too easy, the precursor alone first goes on depositing at 275 °C in rev-vdW-DF2. Only bare C atoms and chains become graphite, so any other fragments can jam the face, and delay that by over 100 K. Near or below the simulated amounts of C*, DFT's layers rebuild the face or react, so their saturation is unsure, and a real face may go on reacting.", "rev-vdW-DF2": 0.0, "r²SCAN+rVV10": 0.0, "optB88-vdW": 0.0, "RPBE": 0.0}, {"member": "H2", "note": "With shared crowding, 0 K. The precursor's own deposition leaves 0 K of rev-vdW-DF2's window if its carbon can also become graphite with no barrier. At 350 °C rev-vdW-DF2 favours solid C after Rh(acac)(cod), by 0.81 eV an atom. The model keeps such atoms on top, for another dose to remove, so a real film may be less pure, or that solid. In the model all sites are alike, and each fragment and top has the best place that was found, so on this face every site can act as the step's edge, and the terraces have no paths of their own. As the precursor lands, a ligand already lets go of much of its hold on the metal, so its binding includes that, and its first barriers aren't those of the whole molecule. Whether a search finds such a form is partly chance, and can make similar precursors' binding differ by over 2 eV. The precursor's carbon has no sink in the model's main runs, so any that stays shuts the face, and limits the growth by assumption. A lack of deposition by the precursor alone, or a window's upper end, is therefore no sign that it's stable. In the other limit, if its carbon can also become graphite with no barrier, which may be too easy, the precursor alone first goes on depositing at 275 °C in rev-vdW-DF2. Only bare C atoms and chains become graphite, so any other fragments can jam the face, and delay that by over 100 K.", "rev-vdW-DF2": 125.0, "r²SCAN+rVV10": 125.0, "optB88-vdW": 150.0, "RPBE": 0.0}, {"member": "H2O", "note": "With shared crowding, 0 K. The precursor's own deposition leaves 50 K of rev-vdW-DF2's window if its carbon can also become graphite with no barrier. At 325 °C rev-vdW-DF2 favours solid C after Rh(acac)(cod), by 0.91 eV an atom. The model keeps such atoms on top, for another dose to remove, so a real film may be less pure, or that solid. In the model all sites are alike, and each fragment and top has the best place that was found, so on this face every site can act as the step's edge, and the terraces have no paths of their own. As the precursor lands, a ligand already lets go of much of its hold on the metal, so its binding includes that, and its first barriers aren't those of the whole molecule. Whether a search finds such a form is partly chance, and can make similar precursors' binding differ by over 2 eV. The precursor's carbon has no sink in the model's main runs, so any that stays shuts the face, and limits the growth by assumption. A lack of deposition by the precursor alone, or a window's upper end, is therefore no sign that it's stable. In the other limit, if its carbon can also become graphite with no barrier, which may be too easy, the precursor alone first goes on depositing at 275 °C in rev-vdW-DF2. Only bare C atoms and chains become graphite, so any other fragments can jam the face, and delay that by over 100 K. At 275 °C in r²SCAN+rVV10 the cycles don't settle, but swing, and their mean is given. Such swings need the model's uniform layer, and may not be real.", "rev-vdW-DF2": 200.0, "r²SCAN+rVV10": 175.0, "optB88-vdW": 200.0, "RPBE": 150.0}, {"member": "HCOOH", "note": "With shared crowding, 100 K. The precursor's own deposition leaves 0 K of rev-vdW-DF2's window if its carbon can also become graphite with no barrier. At 375 °C rev-vdW-DF2 favours solid C after Rh(acac)(cod), by 0.79 eV an atom. The model keeps such atoms on top, for another dose to remove, so a real film may be less pure, or that solid. In the model all sites are alike, and each fragment and top has the best place that was found, so on this face every site can act as the step's edge, and the terraces have no paths of their own. As the precursor lands, a ligand already lets go of much of its hold on the metal, so its binding includes that, and its first barriers aren't those of the whole molecule. Whether a search finds such a form is partly chance, and can make similar precursors' binding differ by over 2 eV. The precursor's carbon has no sink in the model's main runs, so any that stays shuts the face, and limits the growth by assumption. A lack of deposition by the precursor alone, or a window's upper end, is therefore no sign that it's stable. In the other limit, if its carbon can also become graphite with no barrier, which may be too easy, the precursor alone first goes on depositing at 275 °C in rev-vdW-DF2. Only bare C atoms and chains become graphite, so any other fragments can jam the face, and delay that by over 100 K.", "rev-vdW-DF2": 75.0, "r²SCAN+rVV10": 25.0, "optB88-vdW": 50.0, "RPBE": 150.0}, {"member": "N2H4", "note": "With shared crowding, 25 K. The precursor's own deposition leaves 0 K of rev-vdW-DF2's window if its carbon can also become graphite with no barrier. At 375 °C rev-vdW-DF2 favours solid C after Rh(acac)(cod), by 0.79 eV an atom. The model keeps such atoms on top, for another dose to remove, so a real film may be less pure, or that solid. In the model all sites are alike, and each fragment and top has the best place that was found, so on this face every site can act as the step's edge, and the terraces have no paths of their own. As the precursor lands, a ligand already lets go of much of its hold on the metal, so its binding includes that, and its first barriers aren't those of the whole molecule. Whether a search finds such a form is partly chance, and can make similar precursors' binding differ by over 2 eV. The precursor's carbon has no sink in the model's main runs, so any that stays shuts the face, and limits the growth by assumption. A lack of deposition by the precursor alone, or a window's upper end, is therefore no sign that it's stable. In the other limit, if its carbon can also become graphite with no barrier, which may be too easy, the precursor alone first goes on depositing at 275 °C in rev-vdW-DF2. Only bare C atoms and chains become graphite, so any other fragments can jam the face, and delay that by over 100 K.", "rev-vdW-DF2": 75.0, "r²SCAN+rVV10": 75.0, "optB88-vdW": 75.0, "RPBE": 0.0}, {"member": "NH3", "note": "With shared crowding, 0 K. The precursor's own deposition leaves 0 K of rev-vdW-DF2's window if its carbon can also become graphite with no barrier. At 375 °C rev-vdW-DF2 favours solid C after Rh(acac)(cod), by 0.79 eV an atom. The model keeps such atoms on top, for another dose to remove, so a real film may be less pure, or that solid. In the model all sites are alike, and each fragment and top has the best place that was found, so on this face every site can act as the step's edge, and the terraces have no paths of their own. As the precursor lands, a ligand already lets go of much of its hold on the metal, so its binding includes that, and its first barriers aren't those of the whole molecule. Whether a search finds such a form is partly chance, and can make similar precursors' binding differ by over 2 eV. The precursor's carbon has no sink in the model's main runs, so any that stays shuts the face, and limits the growth by assumption. A lack of deposition by the precursor alone, or a window's upper end, is therefore no sign that it's stable. In the other limit, if its carbon can also become graphite with no barrier, which may be too easy, the precursor alone first goes on depositing at 275 °C in rev-vdW-DF2. Only bare C atoms and chains become graphite, so any other fragments can jam the face, and delay that by over 100 K. At 300 °C in rev-vdW-DF2; 325 to 350 °C in r²SCAN+rVV10; 300 to 325 °C in optB88-vdW the cycles don't settle, but swing, and their mean is given. Such swings need the model's uniform layer, and may not be real.", "rev-vdW-DF2": 75.0, "r²SCAN+rVV10": 25.0, "optB88-vdW": 50.0, "RPBE": 0.0}, {"member": "O2", "note": "With shared crowding, 25 K. The precursor's own deposition leaves 75 K of rev-vdW-DF2's window if its carbon can also become graphite with no barrier. At 300 °C rev-vdW-DF2 favours solid C after Rh(acac)(cod), by 1.04 eV an atom; and RhO2 after O2, by 0.44 eV an atom. The model keeps such atoms on top, for another dose to remove, so a real film may be less pure, or that solid. In the model all sites are alike, and each fragment and top has the best place that was found, so on this face every site can act as the step's edge, and the terraces have no paths of their own. As the precursor lands, a ligand already lets go of much of its hold on the metal, so its binding includes that, and its first barriers aren't those of the whole molecule. Whether a search finds such a form is partly chance, and can make similar precursors' binding differ by over 2 eV. The precursor's carbon has no sink in the model's main runs, so any that stays shuts the face, and limits the growth by assumption. A lack of deposition by the precursor alone, or a window's upper end, is therefore no sign that it's stable. In the other limit, if its carbon can also become graphite with no barrier, which may be too easy, the precursor alone first goes on depositing at 275 °C in rev-vdW-DF2. Only bare C atoms and chains become graphite, so any other fragments can jam the face, and delay that by over 100 K. RhO2 leaves as fast as its vapour pressure in the model allows at 350 to 425 °C in RPBE. That rate is an upper bound, and the pressure can be several powers of ten off, so any etching, onset or end of growth there is unsure. Up to 400 °C the film is etched as RhO2 in only some functionals (400 °C in RPBE), so that may be their error. At 400 °C that gas's vapour pressure is about 1e-16 Pa in rev-vdW-DF2, 1e-21 Pa in r²SCAN+rVV10, 1e-17 Pa in optB88-vdW and 1e-4 Pa in RPBE. In rev-vdW-DF2 at 75 to 100, 150 and 325 to 650 °C the cycles leave over 1.5 units of adsorbed oxide on each nm². It's crowded by its footprint, a rough rule on which the growth can depend strongly. Near or below the simulated amounts of O*, DFT's layers rebuild the face or react, so their saturation is unsure, and a real face may go on reacting.", "rev-vdW-DF2": 225.0, "r²SCAN+rVV10": 250.0, "optB88-vdW": 200.0, "RPBE": 100.0}, {"member": "O2 and then H2", "note": "With shared crowding, 250 K. The precursor's own deposition leaves 125 K of rev-vdW-DF2's window if its carbon can also become graphite with no barrier. At 275 °C rev-vdW-DF2 favours solid C after Rh(acac)(cod), by 0.93 eV an atom; and RhO2 after O2, by 0.46 eV an atom. The model keeps such atoms on top, for another dose to remove, so a real film may be less pure, or that solid. In the model all sites are alike, and each fragment and top has the best place that was found, so on this face every site can act as the step's edge, and the terraces have no paths of their own. As the precursor lands, a ligand already lets go of much of its hold on the metal, so its binding includes that, and its first barriers aren't those of the whole molecule. Whether a search finds such a form is partly chance, and can make similar precursors' binding differ by over 2 eV. The precursor's carbon has no sink in the model's main runs, so any that stays shuts the face, and limits the growth by assumption. A lack of deposition by the precursor alone, or a window's upper end, is therefore no sign that it's stable. In the other limit, if its carbon can also become graphite with no barrier, which may be too easy, the precursor alone first goes on depositing at 275 °C in rev-vdW-DF2. Only bare C atoms and chains become graphite, so any other fragments can jam the face, and delay that by over 100 K. RhO2 leaves as fast as its vapour pressure in the model allows at 350 to 425 °C in RPBE. That rate is an upper bound, and the pressure can be several powers of ten off, so any etching, onset or end of growth there is unsure. At 50 °C in RPBE the cycles don't settle, but swing, and their mean is given. Such swings need the model's uniform layer, and may not be real. Up to 400 °C the film is etched as RhO2 in only some functionals (375 to 400 °C in RPBE), so that may be their error. At 375 °C that gas's vapour pressure is about 1e-17 Pa in rev-vdW-DF2, 1e-23 Pa in r²SCAN+rVV10, 1e-18 Pa in optB88-vdW and 1e-5 Pa in RPBE. Near or below the simulated amounts of O*, DFT's layers rebuild the face or react, so their saturation is unsure, and a real face may go on reacting.", "rev-vdW-DF2": 275.0, "r²SCAN+rVV10": 250.0, "optB88-vdW": 275.0, "RPBE": 0.0}, {"member": "O3", "note": "With shared crowding, 0 K. The precursor's own deposition leaves 125 K of rev-vdW-DF2's window if its carbon can also become graphite with no barrier. At 275 °C rev-vdW-DF2 favours solid C after Rh(acac)(cod), by 0.95 eV an atom; and RhO2 after O3, by 1.03 eV an atom. The model keeps such atoms on top, for another dose to remove, so a real film may be less pure, or that solid. In the model all sites are alike, and each fragment and top has the best place that was found, so on this face every site can act as the step's edge, and the terraces have no paths of their own. As the precursor lands, a ligand already lets go of much of its hold on the metal, so its binding includes that, and its first barriers aren't those of the whole molecule. Whether a search finds such a form is partly chance, and can make similar precursors' binding differ by over 2 eV. The precursor's carbon has no sink in the model's main runs, so any that stays shuts the face, and limits the growth by assumption. A lack of deposition by the precursor alone, or a window's upper end, is therefore no sign that it's stable. In the other limit, if its carbon can also become graphite with no barrier, which may be too easy, the precursor alone first goes on depositing at 275 °C in rev-vdW-DF2. Only bare C atoms and chains become graphite, so any other fragments can jam the face, and delay that by over 100 K. RhO2 leaves as fast as its vapour pressure in the model allows at 375 to 650 °C in RPBE. That rate is an upper bound, and the pressure can be several powers of ten off, so any etching, onset or end of growth there is unsure. At 175 °C in r²SCAN+rVV10 the cycles don't settle, but swing, and their mean is given. Such swings need the model's uniform layer, and may not be real. Up to 400 °C the film is etched as RhO2 in only some functionals (400 °C in RPBE), so that may be their error. At 400 °C that gas's vapour pressure is about 1e-16 Pa in rev-vdW-DF2, 1e-21 Pa in r²SCAN+rVV10, 1e-17 Pa in optB88-vdW and 1e-4 Pa in RPBE. In rev-vdW-DF2 at 50 to 225 and 325 to 650 °C the cycles leave over 1.5 units of adsorbed oxide on each nm². It's crowded by its footprint, a rough rule on which the growth can depend strongly. Near or below the simulated amounts of O*, DFT's layers rebuild the face or react, so their saturation is unsure, and a real face may go on reacting.", "rev-vdW-DF2": 275.0, "r²SCAN+rVV10": 250.0, "optB88-vdW": 275.0, "RPBE": 125.0}, {"member": "O3 and then H2", "note": "With shared crowding, 225 K. The precursor's own deposition leaves 125 K of rev-vdW-DF2's window if its carbon can also become graphite with no barrier. At 275 °C rev-vdW-DF2 favours solid C after Rh(acac)(cod), by 0.93 eV an atom; and RhO2 after O3, by 1.03 eV an atom. The model keeps such atoms on top, for another dose to remove, so a real film may be less pure, or that solid. In the model all sites are alike, and each fragment and top has the best place that was found, so on this face every site can act as the step's edge, and the terraces have no paths of their own. As the precursor lands, a ligand already lets go of much of its hold on the metal, so its binding includes that, and its first barriers aren't those of the whole molecule. Whether a search finds such a form is partly chance, and can make similar precursors' binding differ by over 2 eV. The precursor's carbon has no sink in the model's main runs, so any that stays shuts the face, and limits the growth by assumption. A lack of deposition by the precursor alone, or a window's upper end, is therefore no sign that it's stable. In the other limit, if its carbon can also become graphite with no barrier, which may be too easy, the precursor alone first goes on depositing at 275 °C in rev-vdW-DF2. Only bare C atoms and chains become graphite, so any other fragments can jam the face, and delay that by over 100 K. RhO2 leaves as fast as its vapour pressure in the model allows at 375 to 650 °C in RPBE. That rate is an upper bound, and the pressure can be several powers of ten off, so any etching, onset or end of growth there is unsure. Up to 400 °C the film is etched as RhO2 in only some functionals (375 to 400 °C in RPBE), so that may be their error. At 375 °C that gas's vapour pressure is about 1e-17 Pa in rev-vdW-DF2, 1e-23 Pa in r²SCAN+rVV10, 1e-18 Pa in optB88-vdW and 1e-5 Pa in RPBE. Near or below the simulated amounts of O*, DFT's layers rebuild the face or react, so their saturation is unsure, and a real face may go on reacting.", "rev-vdW-DF2": 275.0, "r²SCAN+rVV10": 250.0, "optB88-vdW": 275.0, "RPBE": 0.0}, {"member": "Si2H6", "note": "In the model all sites are alike, and each fragment and top has the best place that was found, so on this face every site can act as the step's edge, and the terraces have no paths of their own. As the precursor lands, a ligand already lets go of much of its hold on the metal, so its binding includes that, and its first barriers aren't those of the whole molecule. Whether a search finds such a form is partly chance, and can make similar precursors' binding differ by over 2 eV. The precursor's carbon has no sink in the model's main runs, so any that stays shuts the face, and limits the growth by assumption. A lack of deposition by the precursor alone, or a window's upper end, is therefore no sign that it's stable. In the other limit, if its carbon can also become graphite with no barrier, which may be too easy, the precursor alone first goes on depositing at 275 °C in rev-vdW-DF2. Only bare C atoms and chains become graphite, so any other fragments can jam the face, and delay that by over 100 K. Near or below the simulated amounts of C* and Si*, DFT's layers rebuild the face or react, so their saturation is unsure, and a real face may go on reacting.", "rev-vdW-DF2": 0.0, "r²SCAN+rVV10": 0.0, "optB88-vdW": 0.0, "RPBE": 0.0}, {"member": "SiH4", "note": "In the model all sites are alike, and each fragment and top has the best place that was found, so on this face every site can act as the step's edge, and the terraces have no paths of their own. As the precursor lands, a ligand already lets go of much of its hold on the metal, so its binding includes that, and its first barriers aren't those of the whole molecule. Whether a search finds such a form is partly chance, and can make similar precursors' binding differ by over 2 eV. The precursor's carbon has no sink in the model's main runs, so any that stays shuts the face, and limits the growth by assumption. A lack of deposition by the precursor alone, or a window's upper end, is therefore no sign that it's stable. In the other limit, if its carbon can also become graphite with no barrier, which may be too easy, the precursor alone first goes on depositing at 275 °C in rev-vdW-DF2. Only bare C atoms and chains become graphite, so any other fragments can jam the face, and delay that by over 100 K. Near or below the simulated amounts of C* and Si*, DFT's layers rebuild the face or react, so their saturation is unsure, and a real face may go on reacting.", "rev-vdW-DF2": 0.0, "r²SCAN+rVV10": 0.0, "optB88-vdW": 0.0, "RPBE": 0.0}], "agreement": {"margin": 25.0, "all methods but RPBE": {"on_each_member's_sign": {"agree": 7, "disagree": 0, "too_close_to_tell": 7}, "on_each_pair's_order": {"agree": 61, "disagree": 0, "too_close_to_tell": 30}}, "all methods": {"on_each_member's_sign": {"agree": 3, "disagree": 0, "too_close_to_tell": 11}, "on_each_pair's_order": {"agree": 24, "disagree": 10, "too_close_to_tell": 57}}, "r²SCAN+rVV10 against rev-vdW-DF2": {"on_each_member's_sign": {"agree": 7, "disagree": 0, "too_close_to_tell": 7}, "on_each_pair's_order": {"agree": 61, "disagree": 0, "too_close_to_tell": 30}, "mean_difference": -12.5, "mean_absolute_difference_as_percent_of_the_mean_size": 14.1, "mean_absolute_difference_in_changes_between_members_as_percent_of_their_mean_size": 18.0}, "optB88-vdW against rev-vdW-DF2": {"on_each_member's_sign": {"agree": 9, "disagree": 0, "too_close_to_tell": 5}, "on_each_pair's_order": {"agree": 74, "disagree": 0, "too_close_to_tell": 17}, "mean_difference": -3.57, "mean_absolute_difference_as_percent_of_the_mean_size": 6.2, "mean_absolute_difference_in_changes_between_members_as_percent_of_their_mean_size": 9.7}, "RPBE against rev-vdW-DF2": {"on_each_member's_sign": {"agree": 4, "disagree": 0, "too_close_to_tell": 10}, "on_each_pair's_order": {"agree": 29, "disagree": 8, "too_close_to_tell": 54}, "mean_difference": -76.8, "mean_absolute_difference_as_percent_of_the_mean_size": 76.6, "mean_absolute_difference_in_changes_between_members_as_percent_of_their_mean_size": 90.5}}}]}